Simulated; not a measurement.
{"material": "amorphous Ge₂₈Si₂₀Te₅₂", "family": "chalcogenide glasses", "design": {"Ge": 28, "As": 0, "Sb": 0, "Si": 20, "Ga": 0, "chalcogens": {"Te": 100}}, "nominal_atomic_percent": {"Ge": 28, "Si": 20, "Te": 52.0}, "method": "One small cell of this glass, which a learned potential quenched from the melt. r²SCAN-D3 in the DFT code relaxed the atoms without spin, in a cell whose volume the potential had set, and HSE06 was run on the result. A gap lies between a cell's highest filled and lowest empty levels at Γ. The gap without tail states leaves about four orbitals per hundred atoms out of each band. The formation energy is from the elements' crystals, with no correction. The quench is many orders of magnitude faster than any real melt's, and the glass has no hydrogen or pores, so a deposited film may be denser or lighter. This composition may crystallise or unmix when it is really melted. In tests r²SCAN-D3 lowered the potential's resting cells by 20 to 75 meV/atom, so the potential's structures are approximate.", "check_against_measurements": "None of these values has been checked against measurements.", "atoms_in_the_cell": {"Ge": 22, "Si": 16, "Te": 41}, "shows_crystalline_order": false, "formation_energy_ev_per_atom": 0.056, "r2scan_gap_ev": 0.557, "r2scan_gap_without_tail_states_ev": 1.146, "hse06_gap_ev": 0.842, "hse06_gap_without_tail_states_ev": 1.476, "relaxation": {"converged": true, "steps": 33, "energy_change_ev": -2.445, "largest_force_left_ev_per_angstrom": 0.042}, "structure_from_the_learned_potential": {"cubic_cell_side_angstrom": 13.719, "positions_angstrom": {"Ge": [[11.116, 8.526, 1.557], [0.951, 5.565, 12.158], [0.353, 10.726, 5.35], [7.143, 7.463, 11.064], [5.026, 10.317, 9.967], [1.526, 5.104, 7.523], [9.52, 7.264, 5.792], [8.548, 3.631, 7.473], [7.722, 1.451, 12.574], [10.734, 6.263, 12.094], [10.801, 0.986, 7.555], [10.444, 11.012, 5.802], [8.311, 12.584, 2.818], [1.14, 1.933, 10.91], [7.228, 7.249, 6.858], [11.071, 6.113, 9.542], [12.902, 2.252, 6.781], [9.721, 0.799, 3.603], [1.841, 0.59, 4.502], [3.925, 12.811, 4.984], [8.471, 10.578, 4.289], [9.404, 2.857, 0.125]], "Si": [[7.936, 1.524, 10.195], [1.35, 11.822, 11.275], [12.167, 11.753, 4.245], [3.617, 8.403, 10.473], [4.444, 9.135, 4.53], [0.07, 11.814, 7.519], [4.704, 5.862, 4.366], [11.183, 8.839, 6.54], [12.502, 5.337, 13.446], [2.382, 2.965, 4.881], [5.211, 11.713, 11.94], [2.977, 8.773, 12.699], [5.263, 0.468, 0.858], [1.543, 10.892, 9.102], [6.737, 13.05, 13.122], [3.254, 12.973, 11.955]], "Te": [[13.563, 3.585, 9.189], [12.014, 2.849, 13.567], [10.618, 4.905, 5.922], [3.741, 11.519, 8.024], [8.566, 11.683, 0.393], [3.634, 4.02, 2.978], [8.393, 6.002, 9.031], [9.03, 3.126, 2.682], [2.632, 6.651, 0.229], [1.447, 8.366, 9.191], [8.522, 5.216, 13.012], [6.264, 10.467, 5.708], [4.967, 9.94, 0.025], [11.325, 12.184, 8.26], [1.794, 3.222, 13.09], [12.185, 10.935, 1.881], [0.828, 10.063, 12.994], [2.625, 10.742, 3.703], [3.49, 7.326, 6.047], [10.484, 8.76, 12.733], [3.474, 3.291, 7.115], [12.358, 0.571, 3.973], [7.809, 12.983, 9.275], [13.282, 13.588, 11.39], [11.268, 8.745, 9.05], [12.634, 6.418, 2.002], [1.159, 0.376, 7.14], [9.036, 8.144, 3.243], [0.25, 4.332, 5.141], [3.556, 1.109, 10.274], [10.25, 2.444, 9.727], [6.288, 3.012, 9.113], [2.819, 13.598, 0.662], [13.32, 8.213, 5.361], [5.997, 0.202, 3.253], [7.392, 9.542, 9.282], [4.844, 6.259, 10.251], [5.674, 2.764, 13.566], [5.229, 7.666, 2.656], [8.642, 0.8, 6.042], [6.844, 4.984, 5.344]]}}, "structure_relaxed_by_dft": {"cubic_cell_side_angstrom": 13.719, "positions_angstrom": {"Ge": [[11.017, 8.375, 1.717], [0.683, 5.261, 13.009], [0.61, 10.673, 5.293], [7.021, 7.151, 11.064], [5.103, 10.208, 10.002], [0.538, 4.944, 7.157], [9.569, 7.49, 5.988], [8.29, 3.491, 7.246], [7.582, 1.461, 12.306], [10.519, 6.136, 12.017], [11.157, 1.229, 7.344], [10.757, 11.141, 5.732], [8.2, 12.779, 2.856], [1.275, 2.198, 11.457], [7.184, 7.29, 6.992], [10.95, 5.962, 9.176], [13.336, 2.51, 7.063], [10.08, 0.686, 3.262], [2.01, 0.535, 4.384], [4.015, 12.708, 4.853], [8.587, 10.816, 4.388], [9.238, 2.738, 13.674]], "Si": [[8.079, 1.315, 9.915], [1.255, 12.069, 11.062], [12.514, 11.663, 4.108], [3.507, 8.433, 10.51], [4.623, 9.074, 4.663], [0.293, 11.992, 7.305], [4.827, 5.828, 4.47], [11.347, 8.942, 6.551], [12.065, 5.21, 13.625], [2.321, 2.947, 4.672], [5.125, 11.668, 11.917], [2.727, 8.95, 12.663], [5.164, 0.487, 0.74], [1.646, 11.069, 8.969], [6.695, 13.045, 13.047], [3.215, 13.044, 11.852]], "Te": [[0.607, 4.527, 10.451], [11.87, 2.678, 13.629], [10.913, 5.285, 6.249], [3.966, 11.633, 8.115], [8.217, 11.505, 0.586], [3.588, 4.244, 2.925], [8.199, 5.739, 9.025], [8.719, 2.764, 2.497], [2.279, 7.0, 0.457], [1.457, 8.555, 9.041], [8.32, 5.123, 13.154], [6.397, 10.533, 5.846], [4.78, 9.978, 0.065], [11.417, 12.316, 8.13], [1.668, 2.991, 0.231], [12.094, 10.754, 1.833], [0.597, 10.3, 12.711], [2.773, 10.597, 3.63], [3.627, 7.281, 6.167], [10.354, 8.598, 12.945], [3.102, 3.782, 6.926], [13.13, 0.32, 3.451], [8.666, 12.648, 9.805], [13.244, 0.216, 11.009], [11.238, 8.785, 9.061], [11.89, 6.01, 2.298], [1.522, 0.556, 7.085], [8.952, 8.338, 3.427], [13.61, 3.743, 4.651], [3.511, 1.379, 10.446], [10.303, 2.589, 9.433], [6.254, 2.115, 8.402], [2.744, 13.476, 0.618], [13.506, 8.184, 5.444], [5.72, 0.357, 3.245], [7.44, 9.335, 9.426], [4.562, 6.201, 10.338], [5.571, 2.768, 13.47], [5.369, 7.657, 2.749], [9.092, 0.927, 5.775], [7.09, 4.979, 5.189]]}}, "run_times": ["a learned potential's quench at 0.5 K/ps in LAMMPS, 4 melts to a run, 4 runs (400 atoms): 6,197 to 6,315 s each on 4 vCPUs (AMD EPYC).", "a learned potential's quench of 6 small cells in LAMMPS (79 atoms): 292 s on 4 vCPUs (AMD EPYC).", "r²SCAN-D3 relaxation, 6 runs (79 to 81 atoms): 138 to 391 s each on 16 vCPUs (AMD EPYC).", "r²SCAN-D3 single point, 6 runs (79 to 81 atoms): 9 to 16 s each on 16 vCPUs (AMD EPYC).", "HSE06 single point, 6 runs (79 to 81 atoms): 24 to 54 s each on 16 vCPUs (AMD EPYC, Intel Xeon)."]}